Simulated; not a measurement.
{"material": "One layer of GaS on one polar layer of CuBiP₂S₆, in both of its polarities", "series": ["One layer of a semiconductor on one of CuBiP₂S₆: the semiconductor, and with it the polar layer's strain changes", "One layer of GaS on one polar layer: the polar layer, and with it that layer's strain changes"], "method": "Plane-wave PAW DFT in VASP, with static nuclei and a dipole correction, for a free-standing stack. It's relaxed in r²SCAN+rVV10 at 600 eV and 6×6 k-points, and again in each of rev-vdW-DF2 and optB86b-vdW, on that method's own lattice. The cell has √3×√3 of the semiconductor, on its own lattice, over 1×1 of the polar layer, which is strained to fit it. Their lattices are 30° apart. HSE06-D3(BJ) gives single points on the r²SCAN+rVV10 structures, at 450 eV and 3×3 k-points. Levels are generalised Kohn–Sham ones, on the mesh and the lines of symmetry, or for HSE06 on its mesh and at the main method's edges and valleys. Spin–orbit coupling is left out unless it's named, and starts with spin were tried in r²SCAN+rVV10. Each layer's type of structure is assumed, and it may never have been made in that form. In each polarity, every registry in which the layers share a threefold axis was roughly relaxed in rev-vdW-DF2, with the semiconductor as it is and turned by 60°, and all methods take the lowest. No lower symmetry was tried. The FFT grids are set by hand, so that compared runs share them, and VASP warns wherever one is under its accurate size.", "definitions": "The binding energy is against the layers alone on the same lattice, per area of one interface, and a spacing is between the facing planes of atoms. The potential's step is the electrostatic potential in the vacuum above less that below, and so is positive where the dipole points up. An electron's vacuum level is that much higher below than above. The polarisation is the dipole per area, which is ε₀ times the step. The moved electrons are those that cross the middle of a gap as the layers are put together. A layer's edge is its highest filled or lowest empty state that lies mostly on its atoms, and is null if under 70% of that state does, if it may be a nearly free state, if the filled and empty bands cross, or if none was among the calculated bands.", "known_errors": ["These junctions weren't checked against measurements. The polar layer's strain moves its band edges, and a real junction would have a moiré in its place.", "These methods' gaps, HSE06's included, are usually under a free layer's quasiparticle gap, so they can close the gap, and move charge across it, where a real junction wouldn't.", "That coupling would move an edge on those atoms by tenths of an eV, and usually narrow the gap."], "doubts": ["HSE06-D3(BJ)'s energy between the polarities is probably too large. In the first four junctions with Cu it was about twice r²SCAN+rVV10's, and nearly all from D3's pairwise term."], "layers_from_the_bottom": [{"layer": "CuBiP₂S₆", "structure": "of CuInP₂S₆'s type", "r²SCAN+rVV10": {"own_lattice_constant_A": 6.25, "strain_percent": -0.89, "size_of_its_own_step_V": 0.279}}, {"layer": "GaS", "structure": "of GaSe's type", "r²SCAN+rVV10": {"own_lattice_constant_A": 3.576, "strain_percent": 0.0, "size_of_its_own_step_V": 0.0}}], "polarities": {"its dipole towards the semiconductor, which lies on its side with the Cu": {"binding_energy_meV_per_A2": {"r²SCAN+rVV10": 16.48}, "spacing_A": {"r²SCAN+rVV10": 3.18, "rev-vdW-DF2": 3.12, "optB86b-vdW": 3.12}, "potential's_step_V": {"r²SCAN+rVV10": 0.326, "rev-vdW-DF2": 0.302, "optB86b-vdW": 0.296, "HSE06-D3(BJ)": 0.328}, "electrons_moved_up_to_the_semiconductor_1e12_per_cm2": {"r²SCAN+rVV10": [-0.24]}, "gap_eV": {"r²SCAN+rVV10": 2.224, "rev-vdW-DF2": 1.971, "optB86b-vdW": 2.028, "HSE06": 2.757}, "valence_and_conduction_edges_against_the_vacuum_above_eV": {"r²SCAN+rVV10": [-5.979, -3.755], "rev-vdW-DF2": [-6.021, -4.05], "optB86b-vdW": [-5.98, -3.952], "HSE06": [-6.346, -3.589]}, "their_places_in_the_common_cell's_folded_zone": {"r²SCAN+rVV10": ["0.47 of the way from Γ to M, with 96% and 4% on the layers from the bottom", "M, with 6% and 94% on the layers from the bottom"], "HSE06": ["0.47 of the way from Γ to M, with 91% and 9% on the layers from the bottom", "M, with 5% and 95% on the layers from the bottom"]}, "alignment": {"r²SCAN+rVV10": "staggered, with the valence edge on the polar layer and the conduction edge on the semiconductor", "rev-vdW-DF2": "mixed, with the valence edge on the polar layer and the conduction edge on both", "optB86b-vdW": "straddling, with the valence edge on the polar layer and the conduction edge on the polar layer", "HSE06": "staggered, with the valence edge on the polar layer and the conduction edge on the semiconductor"}, "semiconductor's_valence_and_conduction_edges_over_the_polar_layer's_eV": {"r²SCAN+rVV10": [null, -0.077], "rev-vdW-DF2": [null, null], "optB86b-vdW": [null, 0.008], "HSE06": [null, -0.09]}, "semiconductor's_edges_against_the_vacuum_below_the_polar_layer_eV": {"r²SCAN+rVV10": [null, -4.081], "rev-vdW-DF2": [null, null], "optB86b-vdW": [null, -4.24], "HSE06": [null, -3.916]}}, "its dipole away from the semiconductor, which lies on its side without the Cu": {"binding_energy_meV_per_A2": {"r²SCAN+rVV10": 15.37}, "spacing_A": {"r²SCAN+rVV10": 3.19, "rev-vdW-DF2": 3.12, "optB86b-vdW": 3.12}, "potential's_step_V": {"r²SCAN+rVV10": -0.285, "rev-vdW-DF2": -0.281, "optB86b-vdW": -0.281, "HSE06-D3(BJ)": -0.286}, "electrons_moved_up_to_the_semiconductor_1e12_per_cm2": {"r²SCAN+rVV10": [0.72]}, "gap_eV": {"r²SCAN+rVV10": 2.271, "rev-vdW-DF2": 1.954, "optB86b-vdW": 1.979, "HSE06": 2.802}, "valence_and_conduction_edges_against_the_vacuum_above_eV": {"r²SCAN+rVV10": [-6.272, -4.0], "rev-vdW-DF2": [-6.266, -4.312], "optB86b-vdW": [-6.23, -4.251], "HSE06": [-6.62, -3.818]}, "their_places_in_the_common_cell's_folded_zone": {"r²SCAN+rVV10": ["0.47 of the way from Γ to M, with 78% and 22% on the layers from the bottom", "K, with 97% and 3% on the layers from the bottom"], "HSE06": ["0.35 of the way from Γ to K, with 55% and 45% on the layers from the bottom", "K, with 97% and 3% on the layers from the bottom"]}, "alignment": {"r²SCAN+rVV10": "straddling, with the valence edge on the polar layer and the conduction edge on the polar layer", "rev-vdW-DF2": "mixed, with the valence edge on both and the conduction edge on the polar layer", "optB86b-vdW": "mixed, with the valence edge on both and the conduction edge on the polar layer", "HSE06": "mixed, with the valence edge on both and the conduction edge on the polar layer"}, "semiconductor's_valence_and_conduction_edges_over_the_polar_layer's_eV": {"r²SCAN+rVV10": [-0.13, 0.223], "rev-vdW-DF2": [null, null], "optB86b-vdW": [null, null], "HSE06": [null, 0.208]}, "semiconductor's_edges_against_the_vacuum_below_the_polar_layer_eV": {"r²SCAN+rVV10": [-6.117, -3.493], "rev-vdW-DF2": [null, null], "optB86b-vdW": [null, null], "HSE06": [-6.417, -3.324]}}}, "changes_as_the_dipole_turns_towards_the_semiconductor": {"energy_meV_per_A2": {"r²SCAN+rVV10": -1.11, "rev-vdW-DF2": -0.84, "optB86b-vdW": -0.84, "HSE06-D3(BJ)": -2.42}, "methods_agree_on_the_lower_polarity": "yes", "potential's_step_V": {"r²SCAN+rVV10": 0.611, "rev-vdW-DF2": 0.583, "optB86b-vdW": 0.577, "HSE06-D3(BJ)": 0.614}, "mean_electrostatic_potential_at_the_semiconductor's_atoms_over_the_polar_layer's_V": {"r²SCAN+rVV10": 0.336, "rev-vdW-DF2": 0.32, "optB86b-vdW": 0.313, "HSE06": 0.335}, "semiconductor's_conduction_edge_over_the_polar_layer's_eV": {"r²SCAN+rVV10": -0.3, "HSE06": -0.299, "methods_agree_on_the_sign": "yes"}}, "r²SCAN+rVV10_structure_with_the_dipole_towards_the_semiconductor": {"cell_A": [[5.3645, -3.0972, 0.0], [5.3645, 3.0972, 0.0], [0.0, 0.0, 26.0]], "fractional_positions": {"Cu": "0.0000 0.0000 0.4060", "Bi": "0.3333 0.3333 0.3382", "P": "0.6667 0.6667 0.3916; 0.6667 0.6667 0.3046", "S": "0.6507 0.9881 0.4167; 0.3330 0.9525 0.2834; 0.3613 0.6507 0.4167; 0.7146 0.3330 0.2834; 0.9881 0.3613 0.4167; 0.9525 0.7146 0.2834; 0.0000 0.0000 0.5388; 0.0000 0.0000 0.7162; 0.3333 0.3333 0.5391; 0.3333 0.3333 0.7159; 0.6667 0.6667 0.5400; 0.6667 0.6667 0.7154", "Ga": "0.3322 0.0013 0.5807; 0.3319 0.0009 0.6744; 0.6665 0.3322 0.5807; 0.6671 0.3319 0.6744; 0.0013 0.6665 0.5807; 0.0009 0.6671 0.6744"}}, "run_times": ["r²SCAN+rVV10 relaxation in VASP, 2 runs (4 atoms): 421 to 464 s each on 8 vCPUs (AMD EPYC).", "r²SCAN+rVV10 relaxation in VASP, 3 runs (10 atoms): 558 to 1,774 s each on 16 vCPUs (AMD EPYC).", "rev-vdW-DF2 relaxation in VASP (4 atoms): 238 s on 8 vCPUs (Intel Xeon).", "rev-vdW-DF2 relaxation in VASP, 2 runs (10 atoms): 438 to 863 s each on 16 vCPUs (AMD EPYC).", "rev-vdW-DF2 relaxation in VASP, 14 runs (22 atoms): 296 to 1,012 s each on 32 vCPUs (AMD EPYC, Intel Xeon).", "r²SCAN+rVV10 relaxation in VASP, 2 runs (22 atoms): 1,024 to 1,401 s each on 32 vCPUs (AMD EPYC).", "r²SCAN+rVV10 single point and bands in VASP, 2 runs (22 atoms): 1,243 to 1,959 s each on 32 vCPUs (AMD EPYC).", "r²SCAN+rVV10 single points in VASP (12 atoms): 718 s on 16 vCPUs (AMD EPYC).", "rev-vdW-DF2 single point and bands in VASP, 2 runs (22 atoms): 1,328 to 1,369 s each on 32 vCPUs (AMD EPYC, Intel Xeon).", "rev-vdW-DF2 single point and bands with spin–orbit coupling in VASP, 2 runs (22 atoms): 5,334 to 5,430 s each on 32 vCPUs (AMD EPYC, Intel Xeon).", "rev-vdW-DF2 single points in VASP (12 atoms): 384 s on 8 vCPUs (AMD EPYC).", "optB86b-vdW relaxation in VASP (4 atoms): 241 s on 8 vCPUs (AMD EPYC).", "optB86b-vdW relaxation in VASP, 2 runs (10 atoms): 375 to 711 s each on 16 vCPUs (AMD EPYC).", "optB86b-vdW relaxation in VASP, 2 runs (22 atoms): 534 to 725 s each on 32 vCPUs (AMD EPYC).", "optB86b-vdW single point and bands in VASP, 2 runs (22 atoms): 732 to 808 s each on 32 vCPUs (AMD EPYC).", "optB86b-vdW single points in VASP (12 atoms): 344 s on 8 vCPUs (AMD EPYC).", "r²SCAN+rVV10 single points with spin in VASP, 2 runs (22 atoms): 1,181 to 2,009 s each on 32 vCPUs (AMD EPYC).", "r²SCAN+rVV10 single points of the layers, together and alone, in VASP, 2 runs (22 atoms): 817 to 906 s each on 32 vCPUs (AMD EPYC).", "HSE06-D3(BJ) single point in VASP, 2 runs (22 atoms): 1,365 to 1,736 s each on 32 vCPUs (AMD EPYC, Intel Xeon)."]}